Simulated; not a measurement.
{"formula": "EuSn5I12", "space_group": "C2/m", "property": "magnetic ground state among collinear orders", "method": {"name": "r²SCAN+rVV10", "program": "dft", "known_error": "On compounds whose moments are Eu's in our tests, it told rightly whether a magnet has a net moment or is an antiferromagnet in 40 of 65, gave a net moment to 25 of the 51 antiferromagnets, and gave moments to all 6 that have no magnetic order. Its competing phases and elements may have used any of our builds. Put on one zero, their energies agreed within 0.13 meV per atom in nine of ten, but about one magnetic run in fifty ended in another state."}, "notes": ["The moments are spins alone, and a site's is that within a sphere whose radius is about 0.4 of its atom's shortest bond.", "The values with spin–orbit coupling rest on a further run, with no atom moved and the spins started along c. All the others leave it out.", "r²SCAN can make the volume of a compound of divalent Eu 5% too small.", "r²SCAN puts europium's filled 4f states too high, so the real gap may be much wider than r²SCAN's.", "The ground state's band edges weren't searched for again with spin–orbit coupling, so its gap with that may be too wide. The ground state's two gaps alone don't show whether spin–orbit coupling has inverted the bands.", "With spin–orbit coupling a gap in r²SCAN+rVV10 is usually too narrow, unless the bands are inverted, so it needn't be nearer the real one than the gap without."], "caution": "Some of these results are doubtful; see the notes after them.", "structure": {"cell": {"a": 7.808, "b": 13.525, "c": 14.294, "beta": 79.5}, "sites": [["Eu", "2a", 0, 0, 0], ["Sn", "2d", 0, 0.5, 0.5], ["Sn", "4g", 0, 0.3333, 0], ["Sn", "4h", 0, 0.1668, 0.5], ["I", "4i", 0.2098, 0, 0.3691], ["I", "4i", 0.3815, 0, 0.8681], ["I", "8j", 0.2107, 0.3336, 0.3688], ["I", "8j", 0.1247, 0.1688, 0.132]], "relaxed_in": "r²SCAN+rVV10", "starting_structure": "a guess, made by putting other elements into another crystal's structure, and relaxing or resizing it with learned potentials"}, "values": {"magnetic_order": "ferromagnetic", "kind_of_order_is_decided_in_this_method": false, "net_moment_μB_per_formula_unit": 7.0, "magnetisation_T": 0.11, "site_moments_μB": {"Eu": 6.92}, "with_spin_orbit": {"sizes_of_spin_moments_μB": {"Eu": 6.89}, "net_spin_moment_μB_per_formula_unit": 6.98}, "without_it_on_the_same_k_points": {"sizes_of_spin_moments_μB": {"Eu": 6.92}, "net_spin_moment_μB_per_formula_unit": 7.0}}, "ground_state": {"method": "r²SCAN+rVV10", "program": "dft", "energy_above_hull_meV_per_atom": 2}, "notes_on_the_results": {"notes": ["The magnetic order is undecided, since the lowest states are too close to rank with confidence. One of them has opposed spins and no net moment, and the values are for another. The spins lie 7.8 Å or more apart and hardly couple, so they would be paramagnetic at all but the lowest temperatures.", "This is the lowest state found from ten collinear starts. With the full k-points, and relaxed only where that promised a gain, the best other state, in which the share of Eu–Eu pairs that are opposed is 2/3 at 7.81 Å and all at 14.29 Å, lies within 0.1 meV per Eu of it."]}}